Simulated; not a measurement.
{"material": "P4₂/mnm CoGa₃(001) on C2/c Li₃TaO₄(001)", "family": "metals on semiconductors and insulators", "design": {"substrate": "Li3TaO4", "film": "CoGa3", "fit": 1}, "method": "One abrupt interface between two stoichiometric slabs in vacuum, at 0 K, with the film strained to the substrate. Indices are on the axes of each space group's standard setting. Each crystal was relaxed beforehand in r²SCAN+rVV10 in VASP. The learned potential PET-MAD ranked its faces and endings, and with D3 chose the arrangement, and but for magnetic metals and some other magnets set the film's thinning and inner displacements and each slab's far face, which DFT holds as they are. r²SCAN+rVV10 in our DFT code (PAW, 480 eV, dipole correction) relaxed up to 6 Å on each side of the interface, and the same atoms of each slab alone, for up to three pairs of endings. The values are those of the pair with the highest work of separation less the cost of its two cuts, which is the potential's less what the bare slabs gain in DFT. Band edges are those of the unstrained bulk crystals in HSE06, plus any spin–orbit shift from r²SCAN in VASP, lined up by the atoms' potentials in each slab's middle, and followed to the interface along any field there.", "check_against_measurements": {"summary": "The barriers were compared with published measurements on 249 pairs, whatever face was measured and with a pair's two barriers related by its measured gap, and were 0.45 eV off for electrons and 0.53 for holes (root mean square), with the largest misses on wide gaps. Their differences between two substrates under one metal beat predicting none, though for electrons only narrowly without the gaps of over 5 eV, but those between two metals on one substrate didn't: they were 0.44 eV off against 0.38, though 70% of those measured at 0.2 eV or more had the right sign. The works were compared with those of 62 pairs, mostly from liquid drops on ceramics or glass and then raised by 28% (the median by which the solid metals' calculated surface energies exceed their liquids' measured surface tensions), and were 0.76 J/m² too high on average, most of all on nitrides, SiC and diamond, and their differences were worse than predicting none (1.04 against 0.54 J/m²). The dipole is unchecked. Where two metals' barriers were calculated to differ by 0.65 eV or more, the measured difference was typically a third of that, so a ranking of metals is the calculation's, and may not hold in real contacts. The 25 electron barriers that were calculated at 0.6 eV or less, with 1.5 eV or more for holes, were 0.5 eV too low on average. About a fifth of the library was added after this comparison: most of its magnets, ordered alloys and semimetals, every crystal of over 24 atoms, and those with Pr, Nd or a noble gas. Eleven electron barriers with those metals, seven of them Cr's, were then 0.77 eV off, or 0.43 without Cr on BN, which was 2.2 eV too low. Three more were stopped unfinished.", "properties": {"electron barrier": {"bar": "missed, with an error in a change of substrate of 0.63 eV, against a bar of 0.40 and 1.31 for predicting no change", "least_change_taken_as_resolved": "0.65 eV"}, "hole barrier": {"bar": "missed, with an error in a change of substrate of 0.80 eV, against a bar of 0.40 and 1.71 for predicting no change", "least_change_taken_as_resolved": "0.8 eV"}}, "failed": {"a barrier's change between two metals on one substrate": "an error of 0.44 eV, against a bar of 0.40 and 0.38 for predicting no change", "work of separation": "an error in a change of 1.04 J/m², against a bar of 0.45 and 0.54 for predicting no change"}}, "known_limit": "Against measurements of liquid metals on crystals with a gap, this method's works of separation did worse than predicting no change. They are those of ideal, clean faces, and can be many times the measured ones, above all on diamond, SiC and nitrides.", "warnings": ["Only those faces of Li₃TaO₄ that have small cells were tried, so it may have one of lower energy.", "Nothing tests how far the two crystals would react in time, or whether this interface could be grown. Other faces, endings or oxygen contents can give very different values."], "caution": "Some of these results are doubtful; see the notes after them.", "substrate": {"formula": "Li3TaO4", "space_group": "C2/c", "lattice_lengths_A": [8.431, 8.459, 9.246], "face": "(001)", "cells_in_the_ending": 1, "outer_planes_before_relaxing": "Li₃TaO₄, Li₃TaO₄ at 2.2 Å", "on_the_relaxed_bare_face": "each element's outermost atom lies at a depth of 0.0 Å for O, 0.2 Å for Li and 0.5 Å for Ta", "hse06_gap_eV": 6.16, "r2scan_rvv10_gap_without_spin_orbit_coupling_eV": 5.12, "spin_orbit_coupling_included": true, "bare_ionisation_energy_eV": 7.66, "bare_electron_affinity_eV": 1.51}, "film": {"formula": "CoGa3", "space_group": "P4_2/mnm", "lattice_lengths_A": [6.161, 6.161, 6.355], "face": "(001)", "cells_in_the_ending": 1, "outer_planes_before_relaxing": "Co₂Ga₂, Ga₄ at 1.6 Å", "on_the_relaxed_bare_face": "each element's outermost atom lies at a depth of 0.0 Å for Ga and 0.5 Å for Co", "note": "The lattice lengths are the unstrained crystal's, and the bare levels the strained film's.", "bare_work_function_eV": 4.75}, "fit": "1 cell of CoGa₃(001) on 1 of Li₃TaO₄(001), with [010] along [1-10], in 35.7 Å² and 112 atoms; the film is strained by −2.9% and −3.2% in the plane and +3.8% along its normal", "values": {"electron_barrier_eV": 2.33, "hole_barrier_eV": 3.83, "work_of_separation_J_per_m2": 1.14, "shortest_distance_across_A": 1.99, "interface_dipole_eV": 0.92}, "standard_errors": {"work_of_separation_J_per_m2": 0.09, "electron_barrier_eV": 0.31, "hole_barrier_eV": 0.31, "interface_dipole_eV": 0.01, "shortest_distance_across_A": 0.05}, "definitions": {"electron_barrier_eV": "The substrate's conduction edge less the Fermi level.", "hole_barrier_eV": "The Fermi level less the substrate's valence edge.", "work_of_separation_J_per_m2": "The energy to part the interface into two relaxed slabs, with the film still strained.", "shortest_distance_across_A": "The shortest distance between an atom of the substrate and one of the film.", "interface_dipole_eV": "How far joining raises the film's levels against the substrate's, from where a common vacuum level puts them.", "standard_errors": "Rough allowances for tied endings, a field in a slab, charge in r²SCAN's bands or a semimetal's gap on the k-mesh. They aren't statistical, and leave out the method's own error."}, "search": ["the learned potential PET-MAD, with D3's dispersion, relaxed 96 placings of 6 pairs of endings, and has a work of separation of 1.22 J/m² for this one", "Li₃TaO₄ ends, before relaxing and in one cell of its face, in Li₃TaO₄, Li₃TaO₄ at 2.2 Å", "CoGa₃ ends, before relaxing and in one cell of its face, in Co₂Ga₂, Ga₄ at 1.6 Å"], "other_endings": ["in the same DFT with CoGa₃ ending in Ga₂, Co₂Ga₂ at 1.6 Å (the cut goes through a plane of Ga₄, and leaves it partly filled, with Ga₂), which ranks 0.03 J/m² behind: electron barrier 1.72 eV, hole barrier 4.44 eV, dipole +0.94 eV and work of separation 0.96 J/m², with a bare work function of 4.17 eV for CoGa₃ and Ga–O nearest across (its joined cell's furthest atom, of Ga, moved 0.87 Å)", "in the same DFT with Li₃TaO₄ ending in Li₃TaO₄, Li₃TaO₄ at 2.1 Å, which ranks 0.13 J/m² behind: electron barrier 1.57 eV, hole barrier 4.59 eV, dipole +1.69 eV and work of separation 1.01 J/m², with a bare ionisation energy of 7.65 eV for Li₃TaO₄ and Co–O nearest across (its joined cell's furthest atom, of O, moved 0.75 Å)", "another pair of endings ties with the first, in this ranking or in the potential's alone, so its values could have come first"], "bonding": "shortest distance across 1.99 Å (Ga–O, the film's atom first); contacts within 1.17 times their covalent radii and 0.7 Å of both atoms' shortest: Ga–O 5.6 per nm² at 1.99–2.00 Å, Co–O 2.8 per nm² at 2.12 Å, Co–Ta 2.8 per nm² at 2.47 Å", "structure": {"cell_A": [[5.971, 0.0, 0.0], [-0.02, 5.971, 0.0], [0.0, 0.0, 46.08]], "symbols": "Li O O Li Ta O Li O O Li O Ta Li O O Li Li O O Li Ta O Li O O Li O Ta Li O O Li Li O O Li Ta O Li O O Li O Ta Li O O Li Li O O Li Ta O Li O O Li O Ta Li O O Li Li O O Li Ta O Li O O Li O Ta Li O O Li Ga Ga Ga Ga Co Co Ga Ga Ga Ga Ga Ga Co Co Ga Ga Ga Ga Ga Ga Co Co Ga Ga Ga Ga Ga Ga Co Co Ga Ga", "substrate_atoms": 80, "positions_from_the_learned_potential_A": [[0.89, 2.08, 7.04], [2.51, 0.97, 6.88], [5.02, 3.64, 6.84], [0.33, 5.12, 7.12], [3.94, 2.14, 7.31], [5.27, 0.81, 7.25], [3.65, 5.22, 7.09], [2.32, 3.66, 7.33], [3.72, 2.32, 9.19], [2.14, 0.74, 9.16], [0.76, 5.15, 9.18], [2.02, 3.76, 9.22], [5.52, 0.72, 9.26], [0.84, 2.29, 9.32], [3.63, 5.14, 9.35], [5.2, 3.75, 9.41], [3.7, 2.26, 11.26], [2.34, 3.82, 11.22], [5.17, 0.67, 11.26], [0.76, 2.0, 11.31], [3.71, 5.43, 11.32], [2.32, 0.7, 11.38], [0.73, 5.32, 11.42], [5.14, 3.83, 11.42], [3.8, 5.13, 13.28], [2.24, 3.65, 13.29], [0.67, 2.3, 13.32], [5.22, 3.53, 13.37], [2.23, 1.01, 13.38], [3.79, 2.3, 13.43], [0.64, 5.15, 13.47], [5.23, 0.73, 13.47], [3.73, 5.22, 15.33], [5.3, 3.83, 15.34], [2.18, 0.68, 15.38], [3.47, 2.25, 15.43], [0.94, 5.23, 15.43], [2.18, 3.81, 15.48], [0.83, 2.24, 15.51], [5.33, 0.67, 15.52], [0.63, 5.31, 17.39], [5.13, 3.74, 17.4], [3.78, 2.17, 17.44], [5.02, 0.75, 17.48], [2.48, 3.73, 17.49], [3.77, 5.29, 17.54], [0.66, 2.15, 17.58], [2.22, 0.76, 17.59], [0.72, 5.24, 19.45], [5.32, 0.83, 19.45], [2.16, 3.68, 19.49], [3.73, 4.97, 19.54], [0.74, 2.44, 19.55], [5.29, 3.68, 19.6], [3.72, 2.33, 19.63], [2.16, 0.85, 19.64], [0.83, 2.14, 21.51], [5.22, 0.67, 21.53], [3.63, 5.28, 21.55], [2.23, 0.55, 21.59], [5.2, 3.98, 21.59], [0.8, 5.28, 21.66], [3.64, 2.16, 21.71], [2.23, 3.71, 21.68], [0.76, 2.28, 23.6], [2.31, 0.83, 23.55], [5.15, 3.66, 23.59], [0.5, 5.21, 23.62], [3.9, 2.25, 23.67], [5.14, 0.81, 23.7], [3.77, 5.22, 23.67], [2.35, 3.59, 23.82], [3.69, 2.27, 25.71], [2.08, 0.74, 25.45], [0.82, 5.13, 25.57], [2.13, 3.82, 25.87], [5.39, 0.62, 25.62], [0.82, 2.29, 25.71], [3.65, 5.15, 25.71], [5.22, 3.91, 25.53], [2.27, 2.01, 39.21], [3.93, 3.72, 39.21], [1.15, 4.82, 39.24], [5.05, 0.92, 39.21], [5.17, 4.94, 37.67], [1.04, 0.8, 37.67], [0.12, 2.87, 37.74], [3.09, 5.84, 37.72], [5.15, 0.83, 36.11], [1.05, 4.91, 36.1], [4.04, 3.8, 35.96], [2.17, 1.93, 35.96], [2.18, 3.79, 34.37], [4.03, 1.95, 34.37], [0.12, 2.87, 34.37], [3.1, 5.85, 34.37], [2.18, 1.91, 32.79], [4.06, 3.8, 32.79], [1.01, 4.96, 32.7], [5.1, 0.88, 32.57], [5.15, 4.95, 31.11], [1.03, 0.81, 31.12], [0.57, 3.06, 30.82], [2.9, 5.4, 30.82], [5.02, 0.95, 29.66], [0.77, 5.19, 29.17], [4.33, 3.67, 29.33], [2.3, 1.64, 29.34], [2.23, 3.73, 28.31], [4.03, 1.95, 27.72], [0.37, 2.42, 27.62], [3.52, 5.61, 27.61]], "relaxed_positions_A": [[0.89, 2.08, 7.04], [2.51, 0.97, 6.88], [5.02, 3.64, 6.84], [0.33, 5.12, 7.12], [3.94, 2.14, 7.31], [5.27, 0.81, 7.25], [3.65, 5.22, 7.09], [2.32, 3.66, 7.33], [3.72, 2.32, 9.19], [2.14, 0.74, 9.16], [0.76, 5.15, 9.18], [2.02, 3.76, 9.22], [5.52, 0.72, 9.26], [0.84, 2.29, 9.32], [3.63, 5.14, 9.35], [5.2, 3.75, 9.41], [3.7, 2.26, 11.26], [2.34, 3.82, 11.22], [5.17, 0.67, 11.26], [0.76, 2.0, 11.31], [3.71, 5.43, 11.32], [2.32, 0.7, 11.38], [0.73, 5.32, 11.42], [5.14, 3.83, 11.42], [3.8, 5.13, 13.28], [2.24, 3.65, 13.29], [0.67, 2.3, 13.32], [5.22, 3.53, 13.37], [2.23, 1.01, 13.38], [3.79, 2.3, 13.43], [0.64, 5.15, 13.47], [5.23, 0.73, 13.47], [3.73, 5.22, 15.33], [5.3, 3.83, 15.34], [2.18, 0.68, 15.38], [3.47, 2.25, 15.43], [0.94, 5.23, 15.43], [2.18, 3.81, 15.48], [0.83, 2.24, 15.51], [5.33, 0.67, 15.52], [0.63, 5.31, 17.39], [5.13, 3.74, 17.4], [3.78, 2.17, 17.44], [5.02, 0.75, 17.48], [2.48, 3.73, 17.49], [3.77, 5.29, 17.54], [0.66, 2.15, 17.58], [2.22, 0.76, 17.59], [0.72, 5.24, 19.45], [5.32, 0.83, 19.45], [2.16, 3.68, 19.49], [3.73, 4.97, 19.54], [0.74, 2.44, 19.55], [5.29, 3.68, 19.6], [3.72, 2.33, 19.63], [2.16, 0.85, 19.64], [0.82, 2.14, 21.51], [5.22, 0.68, 21.55], [3.63, 5.28, 21.55], [2.23, 0.54, 21.59], [5.19, 3.98, 21.6], [0.8, 5.28, 21.65], [3.64, 2.16, 21.72], [2.23, 3.71, 21.7], [0.75, 2.28, 23.61], [2.31, 0.83, 23.56], [5.14, 3.67, 23.6], [0.5, 5.21, 23.63], [3.9, 2.25, 23.68], [5.14, 0.82, 23.7], [3.76, 5.22, 23.69], [2.35, 3.6, 23.81], [3.69, 2.29, 25.71], [2.08, 0.75, 25.46], [0.79, 5.14, 25.59], [2.11, 3.83, 25.87], [5.38, 0.62, 25.64], [0.8, 2.31, 25.72], [3.62, 5.17, 25.72], [5.18, 3.9, 25.57], [2.3, 1.98, 39.26], [3.96, 3.68, 39.26], [1.17, 4.78, 39.29], [5.08, 0.89, 39.26], [5.2, 4.9, 37.73], [1.07, 0.76, 37.72], [0.14, 2.83, 37.79], [3.11, 5.81, 37.77], [5.18, 0.79, 36.16], [1.07, 4.88, 36.15], [4.07, 3.76, 36.01], [2.2, 1.9, 36.01], [2.21, 3.76, 34.42], [4.05, 1.91, 34.43], [0.15, 2.83, 34.42], [3.13, 5.81, 34.42], [2.19, 1.87, 32.86], [4.09, 3.78, 32.86], [1.06, 4.9, 32.72], [5.12, 0.85, 32.61], [5.18, 4.9, 31.16], [1.07, 0.78, 31.17], [0.51, 2.98, 30.88], [2.97, 5.44, 30.88], [5.07, 0.9, 29.66], [0.85, 5.1, 29.35], [4.32, 3.68, 29.34], [2.3, 1.65, 29.36], [2.23, 3.73, 28.33], [4.05, 1.92, 27.77], [0.34, 2.5, 27.66], [3.42, 5.64, 27.65]], "largest_force_eV_per_A": 0.044}, "notes_on_the_results": {"warnings": ["In the joined cell, through much of the slab of CoGa₃, some distances between neighbours have changed by about 0.3 Å beyond any strain, so it may no longer have the structure that is named."]}, "run_times": ["structure search with the learned potential PET-MAD and D3 (112 atoms): 414 s on 16 vCPUs (AMD EPYC).", "r²SCAN+rVV10 potentials and edges of a bulk crystal in our DFT code (32 atoms): 25 s on 16 vCPUs (AMD EPYC).", "HSE06 band edges of a bulk crystal in our DFT code (32 atoms): 13 s on 60 vCPUs (AMD EPYC).", "r²SCAN+rVV10 relaxation of a slab in our DFT code, 7 runs (32 to 112 atoms): 42 to 547 s each on 16 vCPUs (AMD EPYC, Intel Xeon).", "r²SCAN+rVV10 single point of a slab in our DFT code, 7 runs (32 to 112 atoms): 43 to 490 s each on 16 vCPUs (Intel Xeon)."]}